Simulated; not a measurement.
{"reaction": "Hf(N(CH3)2)3Cp + SiH(NH2)3 → HfH(N(CH3)2)2Cp + Si(NH2)3(N(CH3)2)", "site": "SiH(NH2)3 stands for a hydride on nitride. The surface is silicon nitride.", "what": "Exchange. It breaks Hf–N and Si–H, and makes Hf–H and Si–N.", "abbreviations": {"Cp": "cyclopentadienyl, C5H5"}, "about": "In area-selective deposition, unwanted growth often starts at a few sites or flaws of the surface that should stay bare. This is one first reaction at such a site, of a precursor, a fragment of one, an inhibitor, a co-reactant or a by-product. The second reactant is a small molecule that stands for one site of a surface, and its other groups only cap the bonds that would go on into the solid. It's free in the gas, so it lacks the solid's stiffness, crowding and neighbouring sites, and a cap that bends round and binds can set a value or a trend. Each molecule is taken as a monomer, though some dimerise, as many of Al's do. The entropies and rates are those of two free molecules, so they don't give a chance of sticking to a surface. The reaction was listed by rule, so the same pair may react faster in another way, and its molecules may never have been made. A complex may be held by a cap, and needn't be the lowest. Formulas show which atoms were joined at the start, and no multiple bonds.", "method": {"program": "PySCF 2.15.1, in Gaussian basis sets with density fitting. Elements beyond Kr have scalar-relativistic core potentials, and lighter ones no relativity.", "search": "The learned potential OrbMol-v2 searched each molecule's shapes, conformers and spins. It sought the path from random guesses with the bonds half made, and by drawing the free molecules together, and followed each saddle down on both sides. Isomers of one complex are taken to interconvert freely.", "structures": "The lowest few forms of each molecule and the lowest path's saddles were relaxed in ωB97X-D3(BJ), in def2-TZVP with def2-SVP on C and H. So were that path's intermediates, and the reactants' complex and the deepest one where the potential binds them by over 34 kJ/mol, in one whole spin. That functional also gave the harmonic vibrations (by finite differences), the dipoles, the Mayer bond orders and the Hirshfeld charges, whose free atoms are spherical, spin-restricted Hartree–Fock ones.", "energies": "Single points on those structures in def2-TZVPD, with no counterpoise correction. ωB97M-V is the main method, and each molecule has the spin that is lowest in it. Open shells are unrestricted, and so is a singlet saddle, pair's complex or molecule with a partly filled d shell, where ωB97X-D3(BJ) finds that lower. Those states were tested for stability only in that functional, from which the others start. The d⁰ molecules of Cr, Ru and Os were tested too, unless a doubt says otherwise, but are taken as open shells only where all four functionals prefer that by 8 kJ/mol or more, since exact exchange favours it. Other singlet molecules are restricted and untested. r²SCAN has no exact exchange, and usually puts barriers too low. Spin–orbit coupling is left out, but for the levels of free O, OH and halogen atoms, which are from separate first-order PBE0 runs in our DFT code.", "thermal_terms": "Ideal gases at 1 bar, of rigid rotors with unscaled harmonic vibrations, each in one conformer. The entropy of modes under about 100 cm⁻¹ is damped by Grimme's formula. All the methods share these terms.", "rates": "Transition-state theory from the free reactants over each saddle, with Eckart's tunnelling. That is in series with their meeting, as hard spheres 5 Å across, and with the products' parting, by detailed balance with such a meeting (or for a single product, with its falling apart at kT/h). They're forward rates, in the limit of high pressure, with any complex in a steady state. An error of 10 kJ/mol changes one eightfold at 300 °C. The shared entropies' error can be tenfold too, and isn't in the spread."}, "known_errors": ["Against measurements on small molecules, ωB97M-V missed three of our five marks. Its reaction enthalpies are off by 7 kJ/mol on average (8%) in 27 cases with no transition metal, which passed, and by 20 (24%) in 14 with one, which missed. Its 16 rates of abstraction are off threefold on average, which passed. Its 12 other rates are off twentyfold, and their changes between like cases by 106%, which missed. The worst are its only two of transition metals: Ti(NMe2)4 with NH3 is ten million times too slow, for no known reason, and Fe(CO)4 with H2, which changes spin, 20,000 times too fast. Its 20 activation energies are off by 7 kJ/mol (42%), which missed. In that order CCSD(T), which lacks that Ti case, is off by 6%, 16%, elevenfold, eightfold and 21%. Four more cases have no calculated rate. Nearly all the rates are of silanes and germanes, and none is of Mo, W, Ru, Rh or Ir, nor of an exchange between centres, a silylation, an addition to an oxo or a transfer of O.", "In 47 random cases with a rate, most of them small, a separate search from other random starts gave one over ten times higher in 1 (2%), by 300,000 times, and over ten times lower in 2.", "DFT refines only the potential's lowest saddle for a stage, unless that fails. ", "No site's model was checked against a measurement on a surface. So a small difference between two sites may be chance."], "molecules": {"Hf(N(CH3)2)3Cp": {"spin": "singlet", "reacting_bonds": ["Hf–N 2.05 Å, order 1.04"], "charges_e": ["Hf +0.63"], "dipole_D": 0.23, "symmetry_number": 1}, "SiH(NH2)3": {"spin": "singlet", "reacting_bonds": ["Si–H 1.49 Å, order 0.95"], "charges_e": ["Si +0.42"], "dipole_D": 1.11, "symmetry_number": 1}, "HfH(N(CH3)2)2Cp": {"spin": "singlet", "reacting_bonds": ["Hf–H 1.88 Å, order 0.98"], "charges_e": ["Hf +0.54"], "dipole_D": 1.88, "symmetry_number": 1}, "Si(NH2)3(N(CH3)2)": {"spin": "singlet", "reacting_bonds": ["Si–N 1.72 Å, order 1.11"], "charges_e": ["Si +0.47"], "dipole_D": 0.53, "symmetry_number": 1}}, "reaction_enthalpy_at_298_K_kJ_mol": {"ωB97M-V": 13.0, "PW6B95-D3(BJ)": 18.2, "PBE0-D3(BJ)": 16.3, "r²SCAN-D4": 18.5, "range": "5.5 kJ/mol, 33% of their mean size", "signs": "agree"}, "of_which_zero_point_kJ_mol": 0.8, "reaction_entropy_at_298_K_J_mol_K": -7.8, "ωB97M-V_reaction_free_energy_at_1_bar_kJ_mol": {"100 °C": 15.6, "200 °C": 16.0, "300 °C": 16.3, "400 °C": 16.5}, "paths": [{"whole_spin": "singlet", "tries": 314, "path": "The lowest found. A lower one may exist.", "stages": [{"imaginary_mode_cm-1": "56i", "enthalpy_over_the_free_reactants_at_298_K_kJ_mol": {"ωB97M-V": 18.8, "PW6B95-D3(BJ)": 15.8, "PBE0-D3(BJ)": 22.4, "r²SCAN-D4": 26.1, "range": "10.3 kJ/mol, 50% of their mean size", "signs": "agree"}, "of_which_zero_point_kJ_mol": 9.1, "entropy_at_298_K_J_mol_K": -218.6, "parting": ["Hf–N 2.14 Å, order 0.72", "Si–H 1.49 Å, order 0.76"], "forming": ["Hf–H 2.24 Å, order 0.17", "Si–N 2.70 Å, order 0.10"], "other_bonds_between_the_two": ["Hf–Si 3.38 Å, order 0.13"], "charge_on_the_first_reactants_atoms_e": -0.01, "structure_Å": "Hf 0.00 0.00 0.00; C -0.59 -0.62 -2.98; H 0.44 -0.23 -2.99; H -1.19 0.00 -3.67; H -0.56 -1.64 -3.40; N -1.13 -0.61 -1.63; C -2.46 -1.18 -1.65; H -2.89 -1.25 -0.64; H -2.46 -2.21 -2.06; H -3.16 -0.58 -2.27; C 0.65 2.25 -1.85; H -0.45 2.16 -1.82; H 0.91 3.26 -1.48; H 0.94 2.21 -2.92; N 1.28 1.20 -1.08; C 2.72 1.27 -1.17; H 3.06 1.25 -2.23; H 3.19 0.41 -0.66; H 3.13 2.20 -0.72; C -0.05 -2.96 1.17; H -0.48 -2.57 2.11; H 0.56 -3.85 1.42; H -0.89 -3.31 0.54; N 0.74 -1.94 0.51; C 1.26 -2.49 -0.74; H 0.46 -2.88 -1.39; H 1.81 -1.72 -1.31; H 1.97 -3.32 -0.57; C -1.17 1.97 1.05; H -1.02 2.94 0.57; C -0.37 1.42 2.08; H 0.50 1.89 2.54; C -0.88 0.14 2.40; H -0.45 -0.54 3.13; C -2.00 -0.10 1.57; H -2.61 -1.00 1.57; C -2.18 1.03 0.73; H -2.94 1.15 -0.04; N 3.65 0.43 2.82; H 4.39 0.13 3.43; H 3.87 1.30 2.38; Si 2.66 -0.72 1.96; H 1.85 0.30 1.23; N 1.88 -1.56 3.23; H 2.09 -1.31 4.18; H 1.54 -2.51 3.13; N 3.68 -1.60 0.90; H 4.67 -1.52 1.05; H 3.41 -2.47 0.48"}, {"imaginary_mode_cm-1": "66i", "enthalpy_over_the_free_reactants_at_298_K_kJ_mol": {"ωB97M-V": 16.4, "PW6B95-D3(BJ)": 8.5, "PBE0-D3(BJ)": 24.5, "r²SCAN-D4": 29.0, "range": "20.5 kJ/mol, 105% of their mean size", "signs": "agree"}, "of_which_zero_point_kJ_mol": 15.1, "entropy_at_298_K_J_mol_K": -244.8, "parting": ["Hf–N 2.21 Å, order 0.68", "Si–H 1.50 Å, order 0.83"], "forming": ["Hf–H 2.38 Å, order 0.14", "Si–N 2.67 Å, order 0.11"], "other_bonds_between_the_two": ["Hf–N 2.38 Å, order 0.45", "Hf–Si 2.95 Å, order 0.17"], "charge_on_the_first_reactants_atoms_e": -0.16, "structure_Å": "Hf 0.00 0.00 0.00; C -2.49 -0.80 -1.82; H -3.00 -0.68 -0.86; H -3.02 -0.17 -2.57; H -2.63 -1.85 -2.12; N -1.07 -0.47 -1.74; C -0.50 -0.80 -3.03; H 0.53 -0.43 -3.16; H -1.09 -0.36 -3.86; H -0.47 -1.90 -3.21; C 2.29 2.32 0.49; H 3.27 2.68 0.10; H 1.68 3.23 0.65; H 2.48 1.87 1.47; N 1.68 1.37 -0.41; C 1.63 1.94 -1.74; H 1.08 2.90 -1.78; H 2.64 2.14 -2.16; H 1.11 1.27 -2.45; C -0.58 -3.03 0.24; H -0.05 -3.99 0.40; H -0.62 -2.84 -0.84; H -1.63 -3.19 0.58; N 0.07 -1.94 0.94; C 0.21 -2.26 2.34; H 0.82 -1.51 2.86; H 0.71 -3.24 2.49; H -0.77 -2.33 2.87; C -2.20 0.41 1.23; H -2.96 -0.38 1.20; C -2.05 1.48 0.31; H -2.66 1.66 -0.58; C -0.95 2.25 0.72; H -0.56 3.13 0.21; C -0.42 1.67 1.90; H 0.43 2.03 2.47; C -1.20 0.54 2.22; H -1.06 -0.12 3.07; N 1.74 -1.19 -1.09; H 2.14 -0.74 -1.91; H 1.52 -2.16 -1.30; Si 2.76 -0.96 0.34; H 1.93 -0.27 1.37; N 3.23 -2.53 0.86; H 2.48 -3.18 1.06; H 3.94 -2.60 1.57; N 4.25 -0.16 0.11; H 4.30 0.80 -0.19; H 5.09 -0.68 -0.09"}], "lowest_complexes_found": [{"what": "an intermediate with both the old and the new bonds", "enthalpy_over_the_free_reactants_at_298_K_kJ_mol": {"ωB97M-V": -30.0, "PW6B95-D3(BJ)": -36.8, "PBE0-D3(BJ)": -25.2, "r²SCAN-D4": -18.1, "range": "18.7 kJ/mol, 68% of their mean size", "signs": "agree"}, "entropy_at_298_K_J_mol_K": -247.1, "parting": ["Hf–N 2.42 Å, order 0.34", "Si–H 1.67 Å, order 0.54"], "forming": ["Hf–H 2.01 Å, order 0.40", "Si–N 1.83 Å, order 0.85"], "other_bonds_between_the_two": ["Hf–N 2.39 Å, order 0.47", "Hf–Si 2.88 Å, order 0.25"], "charge_on_the_first_reactants_atoms_e": -0.01}, {"what": "the products' complex", "enthalpy_over_the_free_reactants_at_298_K_kJ_mol": {"ωB97M-V": -30.9, "PW6B95-D3(BJ)": -38.1, "PBE0-D3(BJ)": -23.9, "r²SCAN-D4": -16.7, "range": "21.4 kJ/mol, 78% of their mean size", "signs": "agree"}, "entropy_at_298_K_J_mol_K": -244.4, "parting": ["Hf–N 2.44 Å, order 0.33", "Si–H 1.77 Å, order 0.44"], "forming": ["Hf–H 2.01 Å, order 0.50", "Si–N 1.81 Å, order 0.86"], "other_bonds_between_the_two": ["Hf–Si 2.91 Å, order 0.25", "Hf–N 2.41 Å, order 0.43"], "charge_on_the_first_reactants_atoms_e": 0.01}]}], "rates": {"°C": [100, 200, 300, 400], "log10_rate_constant_cm3_per_molecule_and_s": {"ωB97M-V": [-21.5, -20.7, -20.2, -19.8], "PW6B95-D3(BJ)": [-20.5, -20.0, -19.6, -19.3], "PBE0-D3(BJ)": [-22.6, -21.6, -20.9, -20.4], "r²SCAN-D4": [-23.2, -22.1, -21.3, -20.8], "range": [2.7, 2.1, 1.7, 1.5]}, "ωB97M-V_log10_chance_per_collision": [-11.9, -11.2, -10.8, -10.4], "ωB97M-V_limited_at_300_°C_by": "a saddle", "ωB97M-V_tunnelling_factor_at_the_highest_saddle": [1.0, 1.0, 1.0, 1.0]}, "run_times": ["search over shapes, conformers and spins, with the learned potential OrbMol-v2, 2 runs (30 to 38 atoms): 144 to 230 s each on 16 vCPUs (AMD EPYC).", "ωB97X-D3(BJ) relaxations and vibrations, and single points in four functionals, in PySCF, 2 runs (30 to 38 atoms): 2,460 to 7,710 s each on 16 vCPUs (AMD EPYC).", "search over shapes, conformers and spins, with the learned potential OrbMol-v2, 2 runs (11 to 19 atoms): 30 to 67 s each on 4 vCPUs (AMD EPYC).", "ωB97X-D3(BJ) relaxations and vibrations, and single points in four functionals, in PySCF, 2 runs (11 to 19 atoms): 147 to 591 s each on 8 vCPUs (AMD EPYC).", "search for a reaction's path, with the learned potential OrbMol-v2 (49 atoms): 4,376 s on 16 vCPUs (Intel Xeon).", "ωB97X-D3(BJ) saddle search and vibrations, and single points in four functionals, in PySCF, 2 runs (49 atoms): 15,710 to 16,577 s each on 32 vCPUs (AMD EPYC, Intel Xeon).", "ωB97X-D3(BJ) relaxation of a complex, its vibrations, and single points in four functionals, in PySCF, 2 runs (49 atoms): 18,253 to 19,792 s each on 32 vCPUs (AMD EPYC).", "search for a reaction's path, with the learned potential OrbMol-v2 (49 atoms): 6,005 s on 32 vCPUs (AMD EPYC)."]}